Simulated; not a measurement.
{"material": "amorphous Si₆₄Mg₂₄Al₁₂ oxide", "family": "silicate, aluminate and oxynitride glasses", "design": {"Al": 12, "Mg": 24, "Sr": 0, "La": 0, "Y": 0, "Sc": 0, "Ta": 0, "Ti": 0, "nitrogen": 0}, "nominal_atomic_percent": {"Si": 23.7, "Mg": 8.89, "Al": 4.44, "O": 62.96}, "method": "One small cell of this glass, which a learned potential quenched from the melt. r²SCAN in the DFT code relaxed the atoms without spin, in a cell whose volume the potential had set, and HSE06 was run on the result. A gap lies between a cell's highest filled and lowest empty levels at Γ, so tail and defect states count. The formation energy is from the elements' crystals and O₂ and N₂ molecules, with no correction. The quench is many orders of magnitude faster than any real melt's, and the glass has no hydrogen or pores, so a deposited film may be denser or lighter. This composition may crystallise or unmix when it is really melted.", "check_against_measurements": "None of these values has been checked against measurements.", "atoms_in_the_cell": {"Al": 4, "Mg": 7, "O": 51, "Si": 19}, "shows_crystalline_order": false, "formation_energy_ev_per_atom": -2.91, "r2scan_gap_ev": 3.937, "hse06_gap_ev": 5.025, "relaxation": {"converged": true, "steps": 7, "energy_change_ev": -0.171, "largest_force_left_ev_per_angstrom": 0.014}, "structure_from_the_learned_potential": {"cubic_cell_side_angstrom": 10.369, "positions_angstrom": {"Al": [[0.216, 6.002, 7.696], [7.666, 7.07, 0.755], [9.203, 0.277, 6.93], [2.779, 4.495, 6.662]], "Mg": [[8.732, 10.128, 10.228], [1.027, 5.506, 4.62], [6.42, 2.428, 9.557], [1.72, 1.036, 0.336], [6.42, 0.702, 4.821], [5.633, 3.2, 7.016], [3.137, 3.736, 1.079]], "O": [[5.445, 4.855, 3.952], [5.103, 7.185, 5.269], [7.681, 1.542, 0.423], [10.307, 9.55, 3.677], [7.246, 6.346, 9.61], [8.0, 10.098, 8.226], [6.371, 9.431, 6.237], [3.301, 0.852, 9.204], [3.929, 10.293, 6.722], [1.854, 5.599, 7.608], [5.248, 9.413, 8.667], [6.907, 3.916, 8.422], [6.545, 8.305, 1.289], [0.089, 1.813, 4.344], [7.423, 6.064, 7.005], [6.073, 1.361, 7.801], [6.006, 9.11, 3.765], [8.677, 0.98, 2.651], [9.904, 6.215, 5.992], [0.408, 10.133, 9.777], [8.465, 0.286, 5.242], [2.906, 5.5, 1.711], [0.347, 7.526, 8.908], [2.473, 8.948, 8.461], [2.961, 5.525, 4.959], [1.683, 7.477, 3.262], [7.745, 7.445, 4.928], [2.006, 2.867, 9.972], [10.343, 5.103, 3.158], [3.425, 3.032, 7.588], [3.93, 0.794, 4.23], [1.274, 3.759, 5.773], [9.918, 1.877, 6.919], [9.261, 3.412, 1.432], [8.092, 5.821, 1.88], [9.323, 5.124, 8.464], [4.052, 7.841, 2.191], [4.662, 4.831, 6.491], [10.336, 5.709, 0.577], [4.587, 3.048, 10.026], [7.038, 3.037, 2.754], [4.793, 10.311, 1.907], [2.198, 10.018, 2.466], [1.648, 7.728, 0.775], [6.311, 2.632, 5.196], [7.935, 4.732, 4.774], [2.261, 9.295, 4.973], [2.984, 1.941, 1.878], [1.952, 1.322, 6.02], [0.11, 9.493, 7.192], [9.187, 8.118, 0.534]], "Si": [[6.332, 8.2, 5.108], [7.72, 5.322, 8.457], [4.56, 5.646, 5.098], [3.736, 9.931, 8.293], [9.497, 5.009, 1.849], [1.47, 9.052, 3.588], [6.708, 3.826, 4.163], [6.411, 10.154, 7.764], [3.518, 0.651, 2.622], [2.633, 7.029, 1.937], [2.986, 0.262, 5.484], [3.337, 2.543, 9.109], [0.664, 2.28, 5.824], [0.188, 7.252, 0.212], [8.154, 2.297, 1.796], [5.363, 8.801, 2.228], [0.849, 9.123, 8.553], [8.303, 6.073, 5.646], [9.492, 0.561, 3.987]]}}, "structure_relaxed_by_dft": {"cubic_cell_side_angstrom": 10.369, "positions_angstrom": {"Al": [[0.23, 5.95, 7.676], [7.658, 7.074, 0.789], [9.208, 0.269, 6.953], [2.819, 4.515, 6.667]], "Mg": [[8.749, 10.076, 10.234], [1.008, 5.441, 4.627], [6.466, 2.462, 9.564], [1.714, 1.137, 0.212], [6.468, 0.706, 4.871], [5.655, 3.256, 7.01], [3.155, 3.75, 1.046]], "O": [[5.432, 4.862, 3.921], [5.069, 7.196, 5.207], [7.692, 1.497, 0.443], [10.267, 9.51, 3.68], [7.272, 6.365, 9.633], [7.999, 10.064, 8.24], [6.393, 9.417, 6.242], [3.305, 0.873, 9.146], [3.958, 10.251, 6.681], [1.884, 5.622, 7.597], [5.247, 9.422, 8.667], [6.91, 3.947, 8.429], [6.532, 8.337, 1.313], [0.173, 1.74, 4.407], [7.43, 6.091, 7.01], [6.112, 1.359, 7.762], [5.994, 9.158, 3.786], [8.725, 1.017, 2.684], [9.901, 6.18, 5.97], [0.416, 10.159, 9.744], [8.479, 0.3, 5.255], [2.913, 5.501, 1.731], [0.34, 7.537, 8.916], [2.48, 8.957, 8.441], [2.949, 5.495, 4.934], [1.66, 7.448, 3.266], [7.724, 7.43, 4.897], [2.058, 2.942, 9.882], [10.357, 4.99, 3.157], [3.539, 3.055, 7.558], [3.8, 0.841, 4.223], [1.288, 3.737, 5.833], [9.9, 1.869, 6.965], [9.23, 3.423, 1.384], [8.099, 5.83, 1.917], [9.325, 5.122, 8.461], [4.044, 7.851, 2.215], [4.69, 4.882, 6.474], [10.324, 5.734, 0.602], [4.629, 3.01, 10.035], [7.03, 3.031, 2.73], [4.752, 10.339, 1.924], [2.162, 9.98, 2.497], [1.655, 7.721, 0.773], [6.29, 2.633, 5.165], [7.905, 4.723, 4.783], [2.188, 9.293, 5.008], [2.897, 1.909, 1.81], [1.946, 1.286, 6.184], [0.108, 9.473, 7.183], [9.187, 8.138, 0.554]], "Si": [[6.318, 8.19, 5.096], [7.725, 5.348, 8.467], [4.544, 5.646, 5.065], [3.741, 9.942, 8.263], [9.496, 5.008, 1.855], [1.438, 9.014, 3.608], [6.689, 3.834, 4.135], [6.415, 10.148, 7.766], [3.433, 0.654, 2.611], [2.626, 7.022, 1.943], [2.935, 0.26, 5.507], [3.402, 2.574, 9.075], [0.677, 2.261, 5.898], [0.189, 7.262, 0.215], [8.162, 2.294, 1.793], [5.337, 8.834, 2.237], [0.857, 9.111, 8.543], [8.293, 6.065, 5.644], [9.526, 0.553, 4.013]]}}, "run_times": ["a learned potential's quench at 7 K/ps in LAMMPS, 4 melts to a run, 4 runs (400 to 402 atoms): 3,677 to 4,169 s each on 4 vCPUs (AMD EPYC).", "a learned potential's quench of 6 small cells in LAMMPS (81 atoms): 190 s on 4 vCPUs (AMD EPYC).", "r²SCAN relaxation, 6 runs (81 atoms): 25 to 100 s each on 16 vCPUs (Intel Xeon).", "r²SCAN single point, 6 runs (81 atoms): 9 to 18 s each on 16 vCPUs (Intel Xeon).", "HSE06 single point, 6 runs (81 atoms): 23 to 45 s each on 16 vCPUs (Intel Xeon)."]}